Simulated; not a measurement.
{"material": "P6₃/mmc PtSb(10-10) on Pm-3m K₃OI(100)", "family": "metals on semiconductors and insulators", "design": {"substrate": "K3OI", "film": "PtSb", "fit": 1}, "method": "One abrupt interface between two stoichiometric slabs in vacuum, at 0 K, with the film strained to the substrate. Indices are on the axes of each space group's standard setting. Each crystal was relaxed beforehand in r²SCAN+rVV10 in VASP. The learned potential PET-MAD ranked its faces and endings, and with D3 chose the arrangement, and but for magnetic metals and some other magnets set the film's thinning and inner displacements and each slab's far face, which DFT holds as they are. r²SCAN+rVV10 in our DFT code (PAW, 480 eV, dipole correction) relaxed up to 6 Å on each side of the interface, and the same atoms of each slab alone, for up to three pairs of endings. The values are those of the pair with the highest work of separation less the cost of its two cuts, which is the potential's less what the bare slabs gain in DFT. Band edges are those of the unstrained bulk crystals in HSE06, plus any spin–orbit shift from r²SCAN in VASP, lined up by the atoms' potentials in each slab's middle, and followed to the interface along any field there.", "check_against_measurements": {"summary": "The barriers were compared with published measurements on 249 pairs, whatever face was measured and with a pair's two barriers related by its measured gap, and were 0.45 eV off for electrons and 0.53 for holes (root mean square), with the largest misses on wide gaps. Their differences between two substrates under one metal beat predicting none, though for electrons only narrowly without the gaps of over 5 eV, but those between two metals on one substrate didn't: they were 0.44 eV off against 0.38, though 70% of those measured at 0.2 eV or more had the right sign. The works were compared with those of 62 pairs, mostly from liquid drops on ceramics or glass and then raised by 28% (the median by which the solid metals' calculated surface energies exceed their liquids' measured surface tensions), and were 0.76 J/m² too high on average, most of all on nitrides, SiC and diamond, and their differences were worse than predicting none (1.04 against 0.54 J/m²). The dipole is unchecked. Where two metals' barriers were calculated to differ by 0.65 eV or more, the measured difference was typically a third of that, so a ranking of metals is the calculation's, and may not hold in real contacts. The 25 electron barriers that were calculated at 0.6 eV or less, with 1.5 eV or more for holes, were 0.5 eV too low on average. About a fifth of the library was added after this comparison: most of its magnets, ordered alloys and semimetals, every crystal of over 24 atoms, and those with Pr, Nd or a noble gas. Eleven electron barriers with those metals, seven of them Cr's, were then 0.77 eV off, or 0.43 without Cr on BN, which was 2.2 eV too low. Three more were stopped unfinished.", "properties": {"electron barrier": {"bar": "missed, with an error in a change of substrate of 0.63 eV, against a bar of 0.40 and 1.31 for predicting no change", "least_change_taken_as_resolved": "0.65 eV"}, "hole barrier": {"bar": "missed, with an error in a change of substrate of 0.80 eV, against a bar of 0.40 and 1.71 for predicting no change", "least_change_taken_as_resolved": "0.8 eV"}}, "failed": {"a barrier's change between two metals on one substrate": "an error of 0.44 eV, against a bar of 0.40 and 0.38 for predicting no change", "work of separation": "an error in a change of 1.04 J/m², against a bar of 0.45 and 0.54 for predicting no change"}}, "known_limit": "Against measurements of liquid metals on crystals with a gap, this method's works of separation did worse than predicting no change. They are those of ideal, clean faces, and can be many times the measured ones, above all on diamond, SiC and nitrides.", "warnings": ["Nothing tests how far the two crystals would react in time, or whether this interface could be grown. Other faces, endings or oxygen contents can give very different values."], "caution": "Some of these results are doubtful; see the notes after them.", "substrate": {"formula": "K3OI", "space_group": "Pm-3m", "lattice_lengths_A": [5.258, 5.258, 5.258], "face": "(100)", "cells_in_the_ending": 1, "outer_planes_before_relaxing": "K₂O, KI at 2.6 Å", "on_the_relaxed_bare_face": "each element's outermost atom lies at a depth of 0.0 Å for K, 0.2 Å for O and 2.7 Å for I", "hse06_gap_eV": 2.36, "r2scan_rvv10_gap_without_spin_orbit_coupling_eV": 1.57, "spin_orbit_coupling_included": true, "bare_ionisation_energy_eV": 3.18, "bare_electron_affinity_eV": 0.82}, "film": {"formula": "PtSb", "space_group": "P6_3/mmc", "lattice_lengths_A": [4.16, 4.16, 5.52], "face": "(10-10)", "cells_in_the_ending": 1, "outer_planes_before_relaxing": "Sb, Pt₂ at 1.2 Å, Sb at 2.4 Å", "on_the_relaxed_bare_face": "each element's outermost atom lies at a depth of 0.0 Å for Sb and 1.2 Å for Pt", "note": "The lattice lengths are the unstrained crystal's, and the bare levels the strained film's.", "bare_work_function_eV": 4.62}, "fit": "5 cells of PtSb(10-10) on 4 of K₃OI(100), with [0001] along [010], in 110.6 Å² and 160 atoms; the film is strained by +1.1% and −4.8% in the plane and +2.1% along its normal", "values": {"electron_barrier_eV": 0.17, "hole_barrier_eV": 2.19, "work_of_separation_J_per_m2": 0.94, "shortest_distance_across_A": 2.07, "interface_dipole_eV": 3.63}, "standard_errors": {"electron_barrier_eV": 0.2, "hole_barrier_eV": 0.2, "interface_dipole_eV": 0.2}, "definitions": {"electron_barrier_eV": "The substrate's conduction edge less the Fermi level.", "hole_barrier_eV": "The Fermi level less the substrate's valence edge.", "work_of_separation_J_per_m2": "The energy to part the interface into two relaxed slabs, with the film still strained.", "shortest_distance_across_A": "The shortest distance between an atom of the substrate and one of the film.", "interface_dipole_eV": "How far joining raises the film's levels against the substrate's, from where a common vacuum level puts them.", "standard_errors": "Rough allowances for tied endings, a field in a slab, charge in r²SCAN's bands or a semimetal's gap on the k-mesh. They aren't statistical, and leave out the method's own error."}, "search": ["the learned potential PET-MAD, with D3's dispersion, relaxed 32 placings of 2 pairs of endings, and has a work of separation of 1.02 J/m² for this one", "K₃OI ends, before relaxing and in one cell of its face, in K₂O, KI at 2.6 Å", "PtSb ends, before relaxing and in one cell of its face, in Sb, Pt₂ at 1.2 Å, Sb at 2.4 Å"], "other_endings": ["in the same DFT with K₃OI ending in KI, K₂O at 2.6 Å, which ranks 0.67 J/m² behind: electron barrier 1.75 eV, hole barrier 0.61 eV, dipole +1.57 eV and work of separation 0.27 J/m², with a bare ionisation energy of 3.66 eV for K₃OI and Sb–K nearest across (its joined cell's furthest atom, of Sb, moved 0.24 Å; less sure, for charge in r²SCAN's own bands)"], "bonding": "shortest distance across 2.07 Å (Sb–O, the film's atom first); contacts within 1.17 times their covalent radii and 0.7 Å of both atoms' shortest: Sb–O 2.7 per nm² at 2.07–2.09 Å, Sb–K 3.6 per nm² at 3.15–3.77 Å, Pt–K 10.9 per nm² at 3.38–3.84 Å", "structure": {"cell_A": [[5.258, 0.0, 0.0], [0.0, 21.033, 0.0], [0.0, 0.0, 48.0]], "symbols": "K I K K O K I K K O K I K K O K I K K O K I K K O K I K K O K I K K O K I K K O K I K K O K I K K O K I K K O K I K K O K I K K O K I K K O K I K K O K I K K O Sb Pt Pt Sb Sb Pt Pt Sb Sb Pt Pt Sb Sb Pt Pt Sb Sb Pt Pt Sb Sb Pt Pt Sb Sb Pt Pt Sb Sb Pt Pt Sb Sb Pt Pt Sb Sb Pt Pt Sb Sb Pt Pt Sb Sb Pt Pt Sb Sb Pt Pt Sb Sb Pt Pt Sb Sb Pt Pt Sb Sb Pt Pt Sb Sb Pt Pt Sb Sb Pt Pt Sb Sb Pt Pt Sb Sb Pt Pt Sb", "substrate_atoms": 80, "positions_from_the_learned_potential_A": [[2.63, 2.63, 6.96], [5.25, 0.0, 7.05], [0.01, 2.64, 9.54], [2.62, 0.0, 9.54], [2.63, 2.63, 9.48], [2.63, 2.63, 12.14], [0.0, 0.0, 12.14], [0.0, 2.63, 14.77], [2.63, 0.0, 14.77], [2.63, 2.63, 14.77], [2.63, 2.63, 17.4], [0.0, 0.0, 17.4], [0.0, 2.63, 20.03], [2.63, 0.0, 20.03], [2.63, 2.63, 20.03], [2.63, 2.6, 22.61], [0.01, 0.02, 22.7], [0.0, 2.59, 25.75], [2.7, 0.04, 25.23], [2.66, 2.53, 25.57], [2.63, 7.89, 6.96], [5.25, 5.26, 7.05], [0.01, 7.89, 9.54], [2.62, 5.26, 9.54], [2.63, 7.89, 9.48], [2.63, 7.89, 12.14], [0.0, 5.26, 12.14], [0.0, 7.89, 14.77], [2.63, 5.26, 14.77], [2.63, 7.89, 14.77], [2.63, 7.89, 17.4], [0.0, 5.26, 17.4], [0.0, 7.89, 20.03], [2.63, 5.26, 20.03], [2.63, 7.89, 20.03], [2.62, 7.79, 22.64], [0.0, 5.18, 22.7], [5.23, 8.2, 26.05], [2.65, 5.04, 25.2], [2.62, 7.45, 25.83], [2.63, 13.15, 6.96], [5.25, 10.52, 7.05], [0.01, 13.15, 9.54], [2.62, 10.52, 9.54], [2.63, 13.15, 9.48], [2.63, 13.15, 12.14], [0.0, 10.52, 12.14], [0.0, 13.15, 14.77], [2.63, 10.52, 14.77], [2.63, 13.15, 14.77], [2.63, 13.15, 17.4], [0.0, 10.52, 17.4], [0.0, 13.15, 20.03], [2.63, 10.52, 20.03], [2.63, 13.15, 20.03], [2.75, 13.29, 22.53], [5.23, 10.31, 22.6], [5.24, 13.21, 25.99], [2.58, 10.85, 24.8], [2.58, 13.28, 24.95], [2.63, 18.4, 6.96], [5.25, 15.78, 7.05], [0.01, 18.41, 9.54], [2.62, 15.78, 9.54], [2.63, 18.41, 9.48], [2.63, 18.4, 12.14], [0.0, 15.77, 12.14], [0.0, 18.4, 14.77], [2.63, 15.77, 14.77], [2.63, 18.4, 14.77], [2.63, 18.4, 17.4], [0.0, 15.77, 17.4], [0.0, 18.4, 20.03], [2.63, 15.77, 20.03], [2.63, 18.4, 20.03], [2.62, 18.5, 22.61], [5.24, 16.06, 22.62], [5.23, 18.07, 26.04], [2.59, 15.78, 24.91], [2.61, 18.61, 25.81], [5.23, 8.79, 41.04], [3.91, 10.89, 39.83], [1.28, 10.9, 39.83], [2.6, 13.0, 38.74], [5.23, 10.9, 37.46], [3.91, 13.0, 36.26], [1.29, 13.0, 36.26], [2.6, 10.9, 35.05], [5.23, 8.8, 33.84], [3.91, 10.9, 32.66], [1.28, 10.87, 32.65], [2.58, 13.0, 31.53], [5.22, 10.88, 30.23], [3.92, 8.78, 29.13], [1.27, 8.83, 29.09], [2.63, 10.93, 28.0], [5.23, 13.0, 41.04], [3.91, 15.1, 39.83], [1.28, 15.11, 39.83], [2.6, 17.21, 38.74], [5.23, 15.1, 37.46], [3.91, 17.21, 36.26], [1.29, 17.21, 36.26], [2.6, 15.11, 35.05], [5.23, 13.0, 33.84], [3.91, 15.11, 32.66], [1.28, 15.14, 32.64], [2.6, 17.25, 31.47], [5.22, 15.13, 30.21], [3.92, 13.0, 29.19], [1.28, 12.99, 29.18], [2.62, 15.05, 28.0], [5.23, 17.21, 41.04], [3.91, 19.31, 39.83], [1.28, 19.31, 39.83], [2.6, 0.38, 38.74], [5.23, 19.31, 37.46], [3.91, 0.38, 36.26], [1.29, 0.39, 36.26], [2.6, 19.31, 35.05], [5.23, 17.21, 33.84], [3.94, 19.3, 32.68], [1.3, 19.43, 32.48], [2.72, 0.43, 31.34], [5.25, 19.42, 30.07], [3.92, 17.23, 29.1], [1.27, 17.18, 29.06], [2.56, 19.14, 27.8], [5.23, 0.38, 41.04], [3.91, 2.48, 39.83], [1.28, 2.49, 39.83], [2.6, 4.59, 38.74], [5.23, 2.49, 37.46], [3.91, 4.59, 36.26], [1.29, 4.59, 36.26], [2.6, 2.49, 35.05], [5.23, 0.38, 33.84], [3.89, 2.48, 32.74], [1.23, 2.49, 32.27], [2.72, 4.55, 31.34], [0.06, 2.49, 29.84], [3.82, 0.39, 28.88], [1.16, 0.35, 28.4], [2.57, 2.5, 27.65], [5.23, 4.59, 41.04], [3.91, 6.69, 39.83], [1.28, 6.69, 39.83], [2.6, 8.79, 38.74], [5.23, 6.69, 37.46], [3.91, 8.79, 36.26], [1.29, 8.8, 36.26], [2.6, 6.69, 35.05], [5.23, 4.59, 33.84], [3.94, 6.7, 32.69], [1.3, 6.57, 32.49], [2.6, 8.76, 31.49], [5.25, 6.59, 30.08], [3.83, 4.58, 28.88], [1.17, 4.65, 28.42], [2.57, 6.89, 27.79]], "relaxed_positions_A": [[2.63, 2.63, 6.96], [5.25, 0.0, 7.05], [0.01, 2.64, 9.54], [2.62, 0.0, 9.54], [2.63, 2.63, 9.48], [2.63, 2.63, 12.14], [0.0, 0.0, 12.14], [0.0, 2.63, 14.77], [2.63, 0.0, 14.77], [2.63, 2.63, 14.77], [2.63, 2.63, 17.4], [0.0, 0.0, 17.4], [0.0, 2.63, 20.03], [2.63, 0.0, 20.03], [2.63, 2.63, 20.03], [2.64, 2.59, 22.66], [0.02, 0.06, 22.65], [0.02, 2.56, 25.83], [2.69, 0.04, 25.24], [2.67, 2.53, 25.57], [2.63, 7.89, 6.96], [5.25, 5.26, 7.05], [0.01, 7.89, 9.54], [2.62, 5.26, 9.54], [2.63, 7.89, 9.48], [2.63, 7.89, 12.14], [0.0, 5.26, 12.14], [0.0, 7.89, 14.77], [2.63, 5.26, 14.77], [2.63, 7.89, 14.77], [2.63, 7.89, 17.4], [0.0, 5.26, 17.4], [0.0, 7.89, 20.03], [2.63, 5.26, 20.03], [2.63, 7.89, 20.03], [2.62, 7.8, 22.74], [0.01, 5.16, 22.65], [5.22, 8.23, 26.01], [2.67, 5.02, 25.21], [2.6, 7.5, 25.71], [2.63, 13.15, 6.96], [5.25, 10.52, 7.05], [0.01, 13.15, 9.54], [2.62, 10.52, 9.54], [2.63, 13.15, 9.48], [2.63, 13.15, 12.14], [0.0, 10.52, 12.14], [0.0, 13.15, 14.77], [2.63, 10.52, 14.77], [2.63, 13.15, 14.77], [2.63, 13.15, 17.4], [0.0, 10.52, 17.4], [0.0, 13.15, 20.03], [2.63, 10.52, 20.03], [2.63, 13.15, 20.03], [2.75, 13.29, 22.53], [5.23, 10.35, 22.56], [5.23, 13.24, 25.98], [2.57, 10.88, 24.81], [2.57, 13.31, 24.95], [2.63, 18.4, 6.96], [5.25, 15.78, 7.05], [0.01, 18.41, 9.54], [2.62, 15.78, 9.54], [2.63, 18.41, 9.48], [2.63, 18.4, 12.14], [0.0, 15.77, 12.14], [0.0, 18.4, 14.77], [2.63, 15.77, 14.77], [2.63, 18.4, 14.77], [2.63, 18.4, 17.4], [0.0, 15.77, 17.4], [0.0, 18.4, 20.03], [2.63, 15.77, 20.03], [2.63, 18.4, 20.03], [2.62, 18.48, 22.67], [5.25, 15.96, 22.54], [5.22, 18.05, 26.0], [2.59, 15.77, 24.91], [2.61, 18.57, 25.68], [5.21, 8.79, 41.0], [3.89, 10.89, 39.79], [1.26, 10.89, 39.79], [2.58, 13.0, 38.69], [5.2, 10.89, 37.42], [3.89, 13.0, 36.22], [1.26, 13.0, 36.22], [2.58, 10.89, 35.0], [5.21, 8.79, 33.79], [3.89, 10.91, 32.62], [1.27, 10.86, 32.62], [2.55, 13.0, 31.5], [5.2, 10.87, 30.19], [3.93, 8.75, 29.09], [1.27, 8.83, 29.06], [2.62, 10.92, 27.98], [5.21, 13.0, 41.0], [3.89, 15.1, 39.79], [1.26, 15.1, 39.79], [2.58, 17.2, 38.69], [5.2, 15.1, 37.42], [3.89, 17.2, 36.22], [1.26, 17.21, 36.22], [2.58, 15.1, 35.0], [5.21, 13.0, 33.79], [3.89, 15.09, 32.62], [1.26, 15.14, 32.61], [2.59, 17.24, 31.42], [5.2, 15.12, 30.18], [3.91, 12.99, 29.17], [1.26, 12.99, 29.15], [2.62, 15.04, 27.97], [5.21, 17.2, 41.0], [3.89, 19.3, 39.79], [1.26, 19.31, 39.79], [2.58, 0.38, 38.69], [5.2, 19.31, 37.42], [3.89, 0.38, 36.22], [1.26, 0.38, 36.22], [2.58, 19.31, 35.0], [5.21, 17.2, 33.79], [3.91, 19.28, 32.65], [1.28, 19.41, 32.47], [2.65, 0.41, 31.23], [5.25, 19.4, 30.07], [3.93, 17.24, 29.06], [1.27, 17.16, 29.03], [2.58, 19.09, 27.71], [5.21, 0.38, 41.0], [3.89, 2.48, 39.79], [1.26, 2.48, 39.79], [2.58, 4.58, 38.69], [5.2, 2.48, 37.42], [3.89, 4.58, 36.22], [1.26, 4.59, 36.22], [2.58, 2.48, 35.0], [5.21, 0.38, 33.79], [3.9, 2.48, 32.65], [1.27, 2.48, 32.38], [2.65, 4.56, 31.23], [0.05, 2.48, 29.95], [3.92, 0.4, 28.81], [1.28, 0.35, 28.54], [2.63, 2.5, 27.65], [5.21, 4.58, 41.0], [3.89, 6.68, 39.79], [1.26, 6.69, 39.79], [2.58, 8.79, 38.69], [5.2, 6.69, 37.42], [3.89, 8.79, 36.22], [1.26, 8.79, 36.22], [2.58, 6.69, 35.0], [5.21, 4.59, 33.79], [3.91, 6.71, 32.65], [1.28, 6.59, 32.49], [2.59, 8.75, 31.44], [5.25, 6.59, 30.08], [3.93, 4.57, 28.81], [1.29, 4.63, 28.57], [2.58, 6.93, 27.7]], "largest_force_eV_per_A": 0.058}, "notes_on_the_results": {"warnings": ["The Fermi level has reached r²SCAN's own conduction band, whose carriers hold it back, so the barriers are less sure. The edges are read just behind the relaxed atoms.", "The crystals have begun to react or mix, and the values include that. These atoms have lost at least half of their shortest bonds to their own crystal, and are bonded to the other: 1 K of K₃OI (from O to Sb)."]}, "run_times": ["structure search with the learned potential PET-MAD and D3 (160 atoms): 371 s on 16 vCPUs (AMD EPYC).", "r²SCAN+rVV10 potentials and edges of a bulk crystal in our DFT code (5 atoms): 9 s on 16 vCPUs (AMD EPYC).", "HSE06 band edges of a bulk crystal in our DFT code (5 atoms): 16 s on 16 vCPUs (Intel Xeon).", "r²SCAN+rVV10 relaxation of a slab in our DFT code, 5 runs (80 to 160 atoms): 87 to 2,464 s each on 16 vCPUs (AMD EPYC).", "r²SCAN+rVV10 single point of a slab in our DFT code, 4 runs (80 to 160 atoms): 47 to 600 s each on 16 vCPUs (AMD EPYC).", "r²SCAN+rVV10 single point of a slab in our DFT code (160 atoms): 451 s on 60 vCPUs (AMD EPYC).", "r²SCAN+rVV10 single point of a slab in our DFT code, with no result as it stopped with an error, 2 runs: 879 to 1,255 s each on 16 vCPUs (AMD EPYC)."]}